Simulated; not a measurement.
{"formula": "Ra2CaOsO6", "space_group": "Fm-3m", "property": "orbital make-up of the electronic states", "method": {"name": "r²SCAN, with Löwdin's projections of the states", "program": "our DFT code", "known_error": "In our tests on 61 crystals, our DFT code and VASP agreed within 0.05 eV on a centre and 1 point on a share nine times in ten, but another choice of orbitals often changes a share by 10 to 60% of itself, and typically moves a centre by 0.1 eV, or by 0.3 for an early metal's d and 0.7 for a metal's p."}, "notes": ["Our DFT code projects the states on free atoms' orbitals, made orthogonal by Löwdin's method, and our own script averages over energy, so counts and shares are approximate.", "A shell's centre is the mean energy of the middle 80% of its filled states, over all its element's atoms, and its marks are the means around their 10% and 90% points. Its count includes its share of the bonds, so a formally empty shell has one too.", "What a shell has below the lowest energy that is counted, as in the 2s bands of N, O and F, is left out, so its count can be short.", "Energies are from the Fermi level, and states are counted down to −12 eV. A shell may have gaps between its marks, so its centre is a mean and needn't be a level. Weight in a distant band can pull a mark far out, and the centre too.", "Densities of states are of both spins, and are converged to about 5%, except beside narrow peaks and in dips. Those at the Fermi level are averaged over about 0.1 eV, so beside a steep edge they take in its tail.", "The rest of the states lies in shells that aren't named, such as most elements' outer s, or in no orbital, as between the atoms. Most metals' empty p shells aren't projected on, so their neighbours' counts and shares take in part of that weight.", "The empty d shells of Ra and Ca are projected on for the shares, and not for the counts.", "The d shells of Ra and Ca are wide enough to take in part of the neighbours' states, so their weight at the Fermi level can be too high.", "These states are calculated without spin–orbit coupling, which would split Os 5d.", "The remaining notes are on the crystal's structure and ground state.", "Nearly all the compounds of Ra from which the hull is built are copies of like elements' compounds, so a missing competing phase is likelier than usual.", "Without a U, r²SCAN can turn an insulating oxide or halide with moments into a metal.", "The magnetic orders were compared without spin–orbit coupling, which is strong on Os, and can change which is lowest.", "r²SCAN can give a metal moments that are too large, or that the real one lacks, and can choose the wrong order."], "caution": "The crystal's structure or ground state is in some doubt; see the notes after the results.", "values": {"filled_shells": {"Os 5d": {"electrons_per_atom": 5.0, "centre_eV": -5.29, "lower_mark_eV": -6.5, "upper_mark_eV": -0.2}, "O 2p": {"electrons_per_atom": 5.1, "centre_eV": -3.42, "lower_mark_eV": -6.2, "upper_mark_eV": -1.9}}, "states_at_the_fermi_level_per_eV_per_atom": 0.53, "mean_states_per_eV_per_atom_in_ranges_from_the_fermi_level": {"−1.5 to 0 eV": 0.13, "−0.3 to 0 eV": 0.51, "0 to 0.3 eV": 0.34, "0 to 1.5 eV": 0.27}, "shares_at_the_fermi_level_percent": {"O 2p": 46, "Os 5d": 46, "Ra 6d": 4, "Ca 3d": 2, "the rest": 3}, "states_at_the_fermi_level_per_eV_per_atom_of_its_element": {"Ra 6d": 0.1, "Ca 3d": 0.08, "Os 5d": 2.44, "O 2p": 0.41}}, "structure": {"cell": {"a": 8.461}, "sites": [["Ra", "8c", 0.25, 0.25, 0.25], ["Ca", "4a", 0, 0, 0], ["Os", "4b", 0.5, 0.5, 0.5], ["O", "24e", 0.2721, 0, 0]], "relaxed_in": "r²SCAN", "starting_structure": "a guess, made by putting other elements into another crystal's structure, with its cell estimated from like compounds, by learned potentials and a fit to DFT's volumes"}, "ground_state": {"method": "r²SCAN", "program": "our DFT code", "energy_above_hull_meV_per_atom": 0, "magnetic_order": "antiferromagnetic"}, "notes_on_the_results": {"notes": ["Within 1.5 eV of the Fermi level the density of states, per eV and atom and averaged over about 0.1 eV, is highest (0.56) at −0.05 eV. It stays above half of that from −0.38 to +0.18 eV. Unaveraged, it is under 0.002, as in a gap or a very light band, from about −1.62 to −0.57 eV.", "The remaining notes are on the crystal's structure and ground state.", "The Os ions lie on a symmetry axis and, by a rough count from the net moment, may have their d level partly filled. Uniform strains that split it led to no clearly lower state, but no run started from a Jahn–Teller distortion that alternates from ion to ion. So r²SCAN could have missed a gap that needs such a distortion, or an order of the orbitals or charges.", "In its magnetic order, a distortion shifts atoms by up to 0.01 Å, which is averaged out in the structure that is given.", "Spin–orbit coupling takes the ground state's density of states at the Fermi level from 0.53 to 0.41 per eV per atom."]}, "run_times": {"this_property": ["Our DFT code, r²SCAN single point with density of states, 2 runs (20 atoms, 7×7×7 k-mesh, 13×13×13 k-mesh for the density of states, spin-polarised): 77 to 78 s each on 16 vCPUs (Intel Xeon).", "Of these, the runs added for the analysis of the shells (methods run: r²SCAN) used 21 vCPU-minutes.", "Of these, the runs added for the analysis of the Fermi level (methods run: r²SCAN) used 21 vCPU-minutes.", "A calculation may also rest on runs that weren't added for it."]}}